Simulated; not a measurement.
{"formula": "Sc2W4Si5", "space_group": "Ibam", "property": "orbital make-up of the electronic states", "method": {"name": "r²SCAN, with Löwdin's projections of the states", "program": "our DFT code", "known_error": "In our tests on 61 crystals, our DFT code and VASP agreed within 0.05 eV on a centre and 1 point on a share nine times in ten, but another choice of orbitals often changes a share by 10 to 60% of itself, and typically moves a centre by 0.1 eV, or by 0.3 for an early metal's d and 0.7 for a metal's p."}, "notes": ["Our DFT code projects the states on free atoms' orbitals, made orthogonal by Löwdin's method, and our own script averages over energy, so counts and shares are approximate.", "A shell's centre is the mean energy of the middle 80% of its filled states, over all its element's atoms, and its marks are the means around their 10% and 90% points. Its count includes its share of the bonds, so a formally empty shell has one too.", "Energies are from the Fermi level, and states are counted down to −17 eV. A shell may have gaps between its marks, so its centre is a mean and needn't be a level. Weight in a distant band can pull a mark far out, and the centre too.", "Densities of states are of both spins, and are converged to about 5%, except beside narrow peaks and in dips. Those at the Fermi level are averaged over about 0.1 eV, so beside a steep edge they take in its tail.", "The rest of the states lies in shells that aren't named, such as most elements' outer s, or in no orbital, as between the atoms. Most metals' empty p shells aren't projected on, so their neighbours' counts and shares take in part of that weight.", "The d shell of Sc is wide enough to take in part of the neighbours' states, so its weight in the filled states and at the Fermi level can be too high.", "These states are calculated without spin–orbit coupling, which would split W 5d."], "structure": {"cell": {"a": 7.809, "b": 16.652, "c": 5.131}, "sites": [["Sc", "8j", 0.119, 0.1429, 0], ["W", "8g", 0, 0.3096, 0.25], ["W", "8j", 0.2468, 0.4378, 0], ["Si", "4a", 0, 0, 0.25], ["Si", "8j", 0.0798, 0.5623, 0], ["Si", "8j", 0.2039, 0.7893, 0]], "relaxed_in": "r²SCAN", "starting_structure": "a guess, made by putting other elements into another crystal's structure, and relaxing or resizing it with learned potentials"}, "values": {"filled_shells": {"Sc 3d": {"electrons_per_atom": 2.0, "centre_eV": -2.53, "lower_mark_eV": -6.8, "upper_mark_eV": -0.6}, "W 5d": {"electrons_per_atom": 5.3, "centre_eV": -3.07, "lower_mark_eV": -6.7, "upper_mark_eV": -0.7}, "Si 3p": {"electrons_per_atom": 2.9, "centre_eV": -4.24, "lower_mark_eV": -7.9, "upper_mark_eV": -2.0}}, "states_at_the_fermi_level_per_eV_per_atom": 0.43, "mean_states_per_eV_per_atom_in_ranges_from_the_fermi_level": {"−1.5 to 0 eV": 0.43, "−0.3 to 0 eV": 0.43, "0 to 0.3 eV": 0.44, "0 to 1.5 eV": 0.47}, "shares_at_the_fermi_level_percent": {"W 5d": 68, "Sc 3d": 15, "Si 3p": 8, "the rest": 9}, "states_at_the_fermi_level_per_eV_per_atom_of_its_element": {"Sc 3d": 0.35, "W 5d": 0.8, "Si 3p": 0.075}}, "ground_state": {"method": "r²SCAN", "program": "our DFT code", "energy_above_hull_meV_per_atom": 37, "magnetic_order": "none"}, "notes_on_the_results": {"notes": ["Within 1.5 eV of the Fermi level the density of states, per eV and atom and averaged over about 0.1 eV, is highest (0.66) at the upper end of that range. Within 1.5 eV of the Fermi level it is lowest (0.34) at −0.45 eV."]}, "run_times": {"this_property": ["Our DFT code, r²SCAN single point with density of states (22 atoms, 7×7×7 k-mesh, 14×14×14 k-mesh for the density of states): 91 s on 16 vCPUs (AMD EPYC)."]}}